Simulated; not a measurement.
{"material": "I4/mcm Zr₂Ni(110) on P-3m1 TiS₂(0001)", "family": "metals on semiconductors and insulators", "design": {"substrate": "TiS2", "film": "Zr2Ni", "fit": 1}, "method": "One abrupt interface between two stoichiometric slabs in vacuum, at 0 K, with the film strained to the substrate. Indices are on the axes of each space group's standard setting. Each crystal was relaxed beforehand in r²SCAN+rVV10 in VASP. The learned potential PET-MAD ranked its faces and endings, and with D3 chose the arrangement, and but for magnetic metals and some other magnets set the film's thinning and inner displacements and each slab's far face, which DFT holds as they are. r²SCAN+rVV10 in our DFT code (PAW, 480 eV, dipole correction) relaxed up to 6 Å on each side of the interface, and the same atoms of each slab alone, for up to three pairs of endings. The values are those of the pair with the highest work of separation less the cost of its two cuts, which is the potential's less what the bare slabs gain in DFT. Band edges are those of the unstrained bulk crystals in HSE06, plus any spin–orbit shift from r²SCAN in VASP, lined up by the atoms' potentials in each slab's middle, and followed to the interface along any field there.", "check_against_measurements": {"summary": "The barriers were compared with published measurements on 249 pairs, whatever face was measured and with a pair's two barriers related by its measured gap, and were 0.45 eV off for electrons and 0.53 for holes (root mean square), with the largest misses on wide gaps. Their differences between two substrates under one metal beat predicting none, though for electrons only narrowly without the gaps of over 5 eV, but those between two metals on one substrate didn't: they were 0.44 eV off against 0.38, though 70% of those measured at 0.2 eV or more had the right sign. The works were compared with those of 62 pairs, mostly from liquid drops on ceramics or glass and then raised by 28% (the median by which the solid metals' calculated surface energies exceed their liquids' measured surface tensions), and were 0.76 J/m² too high on average, most of all on nitrides, SiC and diamond, and their differences were worse than predicting none (1.04 against 0.54 J/m²). The dipole is unchecked. Where two metals' barriers were calculated to differ by 0.65 eV or more, the measured difference was typically a third of that, so a ranking of metals is the calculation's, and may not hold in real contacts. The 25 electron barriers that were calculated at 0.6 eV or less, with 1.5 eV or more for holes, were 0.5 eV too low on average. About a fifth of the library was added after this comparison: most of its magnets, ordered alloys and semimetals, every crystal of over 24 atoms, and those with Pr, Nd or a noble gas. Eleven electron barriers with those metals, seven of them Cr's, were then 0.77 eV off, or 0.43 without Cr on BN, which was 2.2 eV too low. Three more were stopped unfinished.", "properties": {"electron barrier": {"bar": "missed, with an error in a change of substrate of 0.63 eV, against a bar of 0.40 and 1.31 for predicting no change", "least_change_taken_as_resolved": "0.65 eV"}, "hole barrier": {"bar": "missed, with an error in a change of substrate of 0.80 eV, against a bar of 0.40 and 1.71 for predicting no change", "least_change_taken_as_resolved": "0.8 eV"}}, "failed": {"a barrier's change between two metals on one substrate": "an error of 0.44 eV, against a bar of 0.40 and 0.38 for predicting no change", "work of separation": "an error in a change of 1.04 J/m², against a bar of 0.45 and 0.54 for predicting no change"}}, "known_limit": "Against measurements of liquid metals on crystals with a gap, this method's works of separation did worse than predicting no change. They are those of ideal, clean faces, and can be many times the measured ones, above all on diamond, SiC and nitrides.", "warnings": ["Nothing tests how far the two crystals would react in time, or whether this interface could be grown. Other faces, endings or oxygen contents can give very different values."], "caution": "Some of these results are doubtful; see the notes after them.", "substrate": {"formula": "TiS2", "space_group": "P-3m1", "lattice_lengths_A": [3.412, 3.412, 5.724], "face": "(0001)", "cells_in_the_ending": 1, "outer_planes_before_relaxing": "S, Ti at 1.4 Å, S at 2.8 Å", "on_the_relaxed_bare_face": "each element's outermost atom lies at a depth of 0.0 Å for S and 1.4 Å for Ti", "hse06_gap_eV": 0.61, "r2scan_rvv10_gap_without_spin_orbit_coupling_eV": 0.12, "spin_orbit_coupling_included": false, "bare_ionisation_energy_eV": 6.28, "bare_electron_affinity_eV": 5.67}, "film": {"formula": "Zr2Ni", "space_group": "I4/mcm", "lattice_lengths_A": [6.451, 6.451, 5.235], "face": "(110)", "cells_in_the_ending": 1, "outer_planes_before_relaxing": "Zr₂, Zr at 1.5 Å, Ni₂ at 2.3 Å", "on_the_relaxed_bare_face": "each element's outermost atom lies at a depth of 0.0 Å for Zr and 2.1 Å for Ni", "note": "The lattice lengths are the unstrained crystal's, and the bare levels the strained film's.", "bare_work_function_eV": 3.48}, "fit": "3 cells of Zr₂Ni(110) on 7 of TiS₂(0001), with [1-1-3] along [5-4-10], in 70.6 Å² and 138 atoms; the film is strained by −0.4% and −1.0% in the plane and +1.1% along its normal", "values": {"electron_barrier_eV": 0.23, "hole_barrier_eV": 0.38, "work_of_separation_J_per_m2": 3.01, "shortest_distance_across_A": 2.48, "interface_dipole_eV": -2.42}, "standard_errors": {"electron_barrier_eV": 0.2, "hole_barrier_eV": 0.2, "interface_dipole_eV": 0.2}, "definitions": {"electron_barrier_eV": "The substrate's conduction edge less the Fermi level.", "hole_barrier_eV": "The Fermi level less the substrate's valence edge.", "work_of_separation_J_per_m2": "The energy to part the interface into two relaxed slabs, with the film still strained.", "shortest_distance_across_A": "The shortest distance between an atom of the substrate and one of the film.", "interface_dipole_eV": "How far joining raises the film's levels against the substrate's, from where a common vacuum level puts them.", "standard_errors": "Rough allowances for tied endings, a field in a slab, charge in r²SCAN's bands or a semimetal's gap on the k-mesh. They aren't statistical, and leave out the method's own error."}, "search": ["the learned potential PET-MAD, with D3's dispersion, relaxed 32 placings of 2 pairs of endings, and has a work of separation of 3.26 J/m² for this one", "TiS₂ ends, before relaxing and in one cell of its face, in S, Ti at 1.4 Å, S at 2.8 Å", "Zr₂Ni ends, before relaxing and in one cell of its face, in Zr₂, Zr at 1.5 Å, Ni₂ at 2.3 Å"], "other_endings": ["in the same DFT with Zr₂Ni ending in Zr, Ni₂ at 0.8 Å, Zr at 1.6 Å, which ranks 0.79 J/m² behind: electron barrier 0.26 eV, hole barrier 0.36 eV, dipole −2.28 eV and work of separation 2.20 J/m², with a bare work function of 3.64 eV for Zr₂Ni and Ni–S nearest across (its joined cell's furthest atom, of S, moved 0.38 Å; less sure, for charge in r²SCAN's own bands)"], "bonding": "shortest distance across 2.48 Å (Zr–S, the film's atom first); contacts within 1.17 times their covalent radii and 0.7 Å of both atoms' shortest: Zr–S 26.9 per nm² at 2.48–2.97 Å", "structure": {"cell_A": [[-1.706, 8.865, 0.0], [-6.824, -5.91, 0.0], [0.0, 0.0, 48.0]], "symbols": "S Ti S S Ti S S Ti S S Ti S S Ti S S Ti S S Ti S S Ti S S Ti S S Ti S S Ti S S Ti S S Ti S S Ti S S Ti S S Ti S S Ti S S Ti S S Ti S S Ti S S Ti S S Ti S S Ti S S Ti S S Ti S S Ti S S Ti S S Ti S Zr Ni Ni Zr Zr Zr Zr Ni Ni Zr Zr Zr Zr Ni Ni Zr Zr Zr Zr Ni Ni Zr Zr Zr Zr Ni Ni Zr Zr Zr Zr Ni Ni Zr Zr Zr Zr Ni Ni Zr Zr Zr Zr Ni Ni Zr Zr Zr Zr Ni Ni Zr Zr Zr", "substrate_atoms": 84, "positions_from_the_learned_potential_A": [[-3.41, -1.98, 6.97], [-5.12, -2.97, 8.38], [-5.12, -0.99, 9.78], [-3.41, -1.97, 12.69], [-5.12, -2.96, 14.1], [-5.12, -0.98, 15.5], [-3.41, -1.97, 18.42], [-5.12, -2.96, 19.82], [-5.12, -0.98, 21.23], [-3.36, -1.98, 24.13], [-5.09, -3.02, 25.4], [-5.03, -1.06, 27.0], [-5.12, 0.98, 6.97], [-6.83, -0.01, 8.38], [-6.83, 1.97, 9.78], [-5.12, 0.98, 12.69], [-6.82, -0.0, 14.1], [-6.82, 1.97, 15.5], [-5.12, 0.98, 18.42], [-6.82, -0.0, 19.82], [-6.82, 1.97, 21.23], [-5.25, 0.98, 24.2], [-6.89, -0.12, 25.6], [-7.15, 1.88, 27.68], [-1.71, 0.98, 6.97], [-3.42, -0.01, 8.38], [-3.41, 1.97, 9.78], [-1.71, 0.98, 12.69], [-3.41, -0.0, 14.1], [-3.41, 1.97, 15.5], [-1.71, 0.98, 18.42], [-3.41, -0.0, 19.82], [-3.41, 1.97, 21.23], [-1.71, 1.01, 24.11], [-3.46, 0.02, 25.39], [-3.52, 1.97, 26.87], [-3.41, 3.93, 6.97], [-5.12, 2.94, 8.38], [-5.12, 4.92, 9.78], [-3.41, 3.94, 12.69], [-5.12, 2.96, 14.1], [-5.12, 4.93, 15.5], [-3.41, 3.94, 18.42], [-5.12, 2.96, 19.82], [-5.12, 4.93, 21.23], [-3.36, 4.03, 24.09], [-5.0, 3.07, 25.33], [-5.17, 4.9, 26.89], [-6.83, 3.93, 6.97], [-1.71, 8.85, 8.38], [-6.83, -3.94, 9.78], [-6.82, 3.94, 12.69], [0.0, 0.0, 14.1], [-6.82, -3.94, 15.5], [-6.82, 3.94, 18.42], [0.0, 0.0, 19.82], [-6.82, -3.94, 21.23], [-6.88, 3.87, 24.11], [-0.11, 0.1, 25.53], [-6.8, -3.86, 26.98], [-6.83, -1.98, 6.97], [-1.71, 2.94, 8.38], [-1.71, 4.92, 9.78], [-6.82, -1.97, 12.69], [-1.71, 2.96, 14.1], [-1.71, 4.93, 15.5], [-6.82, -1.97, 18.42], [-1.71, 2.96, 19.82], [-1.71, 4.93, 21.23], [-6.83, -1.93, 24.14], [-1.71, 3.0, 25.5], [-1.69, 4.77, 27.19], [-1.71, 6.89, 6.97], [-3.42, 5.9, 8.38], [-1.71, -0.99, 9.78], [-1.71, 6.9, 12.69], [-3.41, 5.91, 14.1], [-1.71, -0.98, 15.5], [-1.71, 6.9, 18.42], [-3.41, 5.91, 19.82], [-1.71, -0.98, 21.23], [-1.66, 6.93, 24.29], [-3.35, 5.94, 25.62], [-1.83, -0.86, 27.04], [-2.92, 5.3, 41.03], [-2.07, 7.77, 40.38], [-7.19, -0.11, 40.38], [-2.93, -1.6, 39.53], [-1.81, 6.27, 38.11], [-4.04, 4.33, 38.11], [-2.92, -1.6, 36.57], [-7.18, -0.12, 35.76], [-2.07, 7.76, 35.76], [-2.92, 5.3, 34.96], [-1.78, -0.6, 33.51], [-4.07, -2.59, 33.53], [-2.93, 5.13, 31.93], [-2.07, 7.8, 31.17], [-7.38, -0.04, 31.15], [-2.98, -1.64, 30.89], [-2.62, 6.46, 28.89], [-3.81, 3.77, 28.64], [-4.63, 0.38, 41.03], [-3.78, 2.84, 40.38], [-2.07, 0.87, 40.38], [-6.34, 2.34, 39.53], [-3.51, 1.34, 38.11], [-5.75, -0.59, 38.11], [-6.33, 2.34, 36.57], [-2.07, 0.86, 35.76], [-3.77, 2.83, 35.76], [-4.63, 0.37, 34.96], [-5.19, 3.32, 33.4], [-7.46, 1.4, 33.44], [-4.77, 0.44, 31.93], [-3.77, 2.66, 30.98], [-2.06, 0.82, 31.09], [-6.35, 2.42, 30.14], [-3.56, 0.35, 28.77], [-6.5, -0.35, 28.88], [-6.33, -4.55, 41.03], [-5.49, -2.08, 40.38], [-5.48, 4.81, 40.38], [-1.22, 3.33, 39.53], [-5.22, -3.58, 38.11], [-0.63, 0.39, 38.11], [-1.21, 3.33, 36.57], [-5.48, 4.8, 35.76], [-5.48, -2.09, 35.76], [-6.33, -4.55, 34.96], [-6.93, -1.62, 33.41], [-2.34, 2.34, 33.42], [-6.24, -4.47, 31.86], [-5.58, -1.9, 30.98], [-5.35, 4.7, 30.89], [-1.23, 3.23, 30.32], [-5.0, -3.16, 28.77], [-0.49, 0.48, 28.89]], "relaxed_positions_A": [[-3.41, -1.98, 6.97], [-5.12, -2.97, 8.38], [-5.12, -0.99, 9.78], [-3.41, -1.97, 12.69], [-5.12, -2.96, 14.1], [-5.12, -0.98, 15.5], [-3.41, -1.97, 18.42], [-5.12, -2.96, 19.82], [-5.12, -0.98, 21.23], [-3.38, -2.0, 24.11], [-5.12, -3.05, 25.39], [-5.07, -1.08, 27.02], [-5.12, 0.98, 6.97], [-6.83, -0.01, 8.38], [-6.83, 1.97, 9.78], [-5.12, 0.98, 12.69], [-6.82, 0.0, 14.1], [-6.82, 1.97, 15.5], [-5.12, 0.98, 18.42], [-6.82, 0.0, 19.82], [-6.82, 1.97, 21.23], [-5.29, 0.95, 24.19], [-6.95, -0.19, 25.58], [-7.13, 1.92, 27.71], [-1.71, 0.98, 6.97], [-3.42, -0.01, 8.38], [-3.41, 1.97, 9.78], [-1.71, 0.98, 12.69], [-3.41, 0.0, 14.1], [-3.41, 1.97, 15.5], [-1.71, 0.98, 18.42], [-3.41, 0.0, 19.82], [-3.41, 1.97, 21.23], [-1.75, 0.99, 24.14], [-3.51, -0.05, 25.37], [-3.56, 1.94, 26.86], [-3.41, 3.93, 6.97], [-5.12, 2.94, 8.38], [-5.12, 4.92, 9.78], [-3.41, 3.94, 12.69], [-5.12, 2.96, 14.1], [-5.12, 4.93, 15.5], [-3.41, 3.94, 18.42], [-5.12, 2.96, 19.82], [-5.12, 4.93, 21.23], [-3.39, 4.02, 24.09], [-5.03, 3.07, 25.32], [-5.23, 4.89, 26.88], [-6.83, 3.93, 6.97], [-1.71, 8.85, 8.38], [-6.83, -3.94, 9.78], [-6.82, 3.94, 12.69], [0.0, 0.0, 14.1], [-6.82, -3.94, 15.5], [-6.82, 3.94, 18.42], [0.0, 0.0, 19.82], [-6.82, -3.94, 21.23], [-6.92, 3.83, 24.1], [-0.17, 0.08, 25.55], [-6.81, -3.88, 26.98], [-6.83, -1.98, 6.97], [-1.71, 2.94, 8.38], [-1.71, 4.92, 9.78], [-6.82, -1.97, 12.69], [-1.71, 2.96, 14.1], [-1.71, 4.93, 15.5], [-6.82, -1.97, 18.42], [-1.71, 2.96, 19.82], [-1.71, 4.93, 21.23], [-6.87, -1.99, 24.1], [-1.74, 3.04, 25.55], [-1.68, 4.74, 27.26], [-1.71, 6.89, 6.97], [-3.42, 5.9, 8.38], [-1.71, -0.99, 9.78], [-1.71, 6.9, 12.69], [-3.41, 5.91, 14.1], [-1.71, -0.98, 15.5], [-1.71, 6.9, 18.42], [-3.41, 5.91, 19.82], [-1.71, -0.98, 21.23], [-1.69, 6.92, 24.29], [-3.32, 5.89, 25.69], [-1.86, -0.91, 27.09], [-2.86, 5.33, 41.05], [-2.02, 7.79, 40.4], [-7.13, -0.09, 40.4], [-2.87, -1.57, 39.55], [-1.75, 6.29, 38.13], [-3.98, 4.36, 38.13], [-2.86, -1.57, 36.59], [-7.13, -0.1, 35.78], [-2.01, 7.78, 35.78], [-2.86, 5.32, 34.98], [-1.71, -0.58, 33.54], [-4.0, -2.57, 33.56], [-2.93, 5.18, 31.97], [-2.05, 7.82, 31.17], [-7.37, -0.04, 31.17], [-2.97, -1.61, 30.91], [-2.61, 6.45, 28.97], [-3.81, 3.78, 28.59], [-4.57, 0.4, 41.05], [-3.72, 2.87, 40.4], [-2.01, 0.9, 40.4], [-6.28, 2.37, 39.55], [-3.45, 1.37, 38.13], [-5.69, -0.57, 38.13], [-6.27, 2.37, 36.59], [-2.01, 0.89, 35.78], [-3.71, 2.86, 35.78], [-4.57, 0.4, 34.98], [-5.18, 3.34, 33.4], [-7.37, 1.44, 33.45], [-4.7, 0.48, 31.98], [-3.75, 2.68, 30.95], [-2.05, 0.84, 31.1], [-6.35, 2.43, 30.22], [-3.56, 0.33, 28.8], [-6.49, -0.32, 28.92], [-6.27, -4.52, 41.05], [-5.43, -2.06, 40.4], [-5.43, 4.84, 40.4], [-1.16, 3.35, 39.55], [-5.16, -3.56, 38.13], [-0.57, 0.42, 38.13], [-1.16, 3.35, 36.59], [-5.42, 4.83, 35.78], [-5.42, -2.07, 35.78], [-6.27, -4.53, 34.98], [-6.88, -1.59, 33.43], [-2.28, 2.38, 33.45], [-6.19, -4.41, 31.86], [-5.52, -1.84, 30.96], [-5.29, 4.74, 30.8], [-1.25, 3.25, 30.44], [-5.01, -3.15, 28.8], [-0.51, 0.48, 28.94]], "largest_force_eV_per_A": 0.055}, "notes_on_the_results": {"warnings": ["The Fermi level has reached r²SCAN's own conduction band, whose carriers hold it back, so the barriers are less sure. The edges are read just behind the relaxed atoms."]}, "run_times": ["structure search with the learned potential PET-MAD and D3 (138 atoms): 167 s on 16 vCPUs (AMD EPYC).", "r²SCAN+rVV10 potentials and edges of a bulk crystal in our DFT code (3 atoms): 9 s on 16 vCPUs (Intel Xeon).", "HSE06 band edges of a bulk crystal in our DFT code (3 atoms): 12 s on 16 vCPUs (Intel Xeon).", "r²SCAN+rVV10 relaxation of a slab in our DFT code, 5 runs (54 to 138 atoms): 25 to 505 s each on 16 vCPUs (AMD EPYC, Intel Xeon).", "r²SCAN+rVV10 single point of a slab in our DFT code, 5 runs (54 to 138 atoms): 56 to 445 s each on 16 vCPUs (AMD EPYC, Intel Xeon)."]}